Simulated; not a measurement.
{"material": "F-43m GaN(110) on Ia-3 Dy₂O₃(110)", "family": "junctions of semiconductors and insulators", "design": {"substrate": "Dy2O3", "film": "GaN F-43m", "fit": 1}, "method": "One abrupt interface between two stoichiometric slabs in vacuum, at 0 K, with the film strained to the substrate. Indices are on the axes of each space group's standard setting. Each crystal was relaxed beforehand in r²SCAN+rVV10 in VASP. The learned potential PET-MAD ranked its faces and endings, and with D3 chose the arrangement, and but for magnetic metals and some other magnets set the film's thinning and inner displacements and each slab's far face, which DFT holds as they are. r²SCAN+rVV10 in our DFT code (PAW, 480 eV, dipole correction) relaxed up to 6 Å on each side of the interface, and the same atoms of each slab alone, for up to three pairs of endings. The values are those of the pair with the highest work of separation less the cost of its two cuts, which is the potential's less what the bare slabs gain in DFT. Band edges are those of the unstrained bulk crystals in HSE06, plus any spin–orbit shift from r²SCAN in VASP, lined up by the atoms' potentials in each slab's middle, and followed to the interface along any field there.", "check_against_measurements": {"summary": "The valence offsets were compared with published measurements on 103 pairs, whatever face was measured, and the conduction offsets on 40, many of them derived from measured gaps. They were 0.91 and 0.93 eV off (root mean square). Half of the valence offsets were within 0.38 eV, but 19 missed by over 1 eV, and the worst by 3.9 eV. Sorted afterwards, those with a face that is said to be made neutral by a partly filled plane, or with a warning of a field, did no better than predicting no change, and those with a gap of over 6 eV were about 1.2 eV off. The work and the dipole are unchecked. About a fifth of the library was added after this comparison: most of its magnets, ordered alloys and semimetals, every crystal of over 24 atoms, and those with Pr, Nd or a noble gas.", "properties": {"valence offset": {"bar": "missed, with a mean error in a change of 0.92 eV, against a bar of 0.35 and 1.76 for predicting no change", "least_change_taken_as_resolved": "0.95 eV"}, "conduction offset": {"bar": "missed, with a mean error in a change of 0.70 eV, against a bar of 0.35 and 1.42 for predicting no change", "least_change_taken_as_resolved": "0.95 eV"}}}, "known_limit": "Where our DFT code holds a lanthanide's 4f shell in the core, it uses pslibrary's PAW files with an added f projector. That projector was set by agreement with VASP, so a repeat in VASP isn't wholly independent. Our DFT code often warns that a k-mesh, which is shifted off Γ, lacks the crystal's symmetry. For 107 bulk crystals with that warning, the HSE06 gaps were within 0.1 eV of VASP's. Its effect on the slabs is untested.", "warnings": ["The 4f electrons of Dy are held in the core, as for a trivalent atom, by pslibrary's PAW files with an added f projector that was set by agreement with VASP.", "Only those faces of Dy₂O₃ that have small cells were tried, so it may have one of lower energy.", "Nothing tests how far the two crystals would react in time, or whether this interface could be grown. Other faces, endings or oxygen contents can give very different values."], "caution": "Some of these results are doubtful; see the notes after them.", "substrate": {"formula": "Dy2O3", "space_group": "Ia-3", "lattice_lengths_A": [10.57, 10.57, 10.57], "face": "(110)", "cells_in_the_ending": 1, "outer_planes_before_relaxing": "Dy₃O₃, DyO₃ at 0.4 Å, DyO₃ at 1.9 Å, Dy₃O₂ at 2.2 Å", "on_the_relaxed_bare_face": "each element's outermost atom lies at a depth of 0.0 Å for O and 0.0 Å for Dy", "hse06_gap_eV": 5.49, "r2scan_rvv10_gap_without_spin_orbit_coupling_eV": 4.43, "spin_orbit_coupling_included": true, "bare_ionisation_energy_eV": 5.86, "bare_electron_affinity_eV": 0.37}, "film": {"formula": "GaN", "space_group": "F-43m", "lattice_lengths_A": [4.497, 4.497, 4.497], "face": "(110)", "cells_in_the_ending": 1, "outer_planes_before_relaxing": "GaN, GaN at 1.6 Å", "on_the_relaxed_bare_face": "each element's outermost atom lies at a depth of 0.0 Å for N and 0.2 Å for Ga", "note": "The lattice lengths are the unstrained crystal's, and the bare levels the strained film's.", "hse06_gap_eV": 3.0, "r2scan_rvv10_gap_without_spin_orbit_coupling_eV": 2.14, "spin_orbit_coupling_included": true, "bare_ionisation_energy_eV": 6.61, "bare_electron_affinity_eV": 3.6}, "fit": "6 cells of GaN(110) on 1 of Dy₂O₃(110), with [1-14] along [1-1-1], in 79.0 Å² and 244 atoms; the film is strained by −4.0% and −4.0% in the plane and +2.6% along its normal", "values": {"valence_offset_eV": 1.55, "conduction_offset_eV": -0.93, "work_of_separation_J_per_m2": 1.69, "shortest_distance_across_A": 1.86, "interface_dipole_eV": 2.3, "alignment": "straddling (type I), with the lower conduction edge in GaN and the higher valence edge in GaN"}, "standard_errors": {}, "definitions": {"valence_offset_eV": "The film's valence edge less the substrate's.", "conduction_offset_eV": "The film's conduction edge less the substrate's.", "work_of_separation_J_per_m2": "The energy to part the interface into two relaxed slabs, with the film still strained.", "shortest_distance_across_A": "The shortest distance between an atom of the substrate and one of the film.", "interface_dipole_eV": "How far joining raises the film's levels against the substrate's, from where a common vacuum level puts them."}, "search": ["the learned potential PET-MAD, with D3's dispersion, relaxed 64 placings of 2 pairs of endings, and has a work of separation of 1.66 J/m² for this one", "Dy₂O₃ ends, before relaxing and in one cell of its face, in Dy₃O₃, DyO₃ at 0.4 Å, DyO₃ at 1.9 Å, Dy₃O₂ at 2.2 Å", "GaN ends, before relaxing and in one cell of its face, in GaN, GaN at 1.6 Å", "the potential has no spin, and was given Y in place of Dy"], "other_endings": ["in the same DFT with Dy₂O₃ ending in DyO₃, Dy₃O₂ at 0.4 Å, O at 0.6 Å, Dy₃O₃ at 2.1 Å, which ranks 0.33 J/m² behind: valence offset +1.26 eV, conduction offset −1.23 eV, dipole +1.80 eV and work of separation 1.36 J/m², with a bare ionisation energy of 6.06 eV for Dy₂O₃ and Ga–O nearest across (its joined cell's furthest atom, of O, moved 0.51 Å)"], "bonding": "shortest distance across 1.86 Å (Ga–O, the film's atom first); contacts within 1.17 times their covalent radii and 0.7 Å of both atoms' shortest: Ga–O 6.3 per nm² at 1.86–1.98 Å, N–Dy 11.4 per nm² at 2.33–2.88 Å, Ga–Dy 2.5 per nm² at 2.68–2.81 Å", "structure": {"cell_A": [[9.154, 0.0, 0.0], [-3.051, 8.63, 0.0], [0.0, 0.0, 50.4]], "symbols": "O Dy O O Dy Dy O O Dy O Dy O O O Dy Dy O O O Dy O Dy O O Dy Dy O O Dy O Dy O O O Dy Dy O O O Dy O Dy O O Dy Dy O O Dy O Dy O O O Dy Dy O O O Dy O Dy O O Dy Dy O O Dy O Dy O O O Dy Dy O O O Dy O Dy O O Dy Dy O O Dy O Dy O O O Dy Dy O O O Dy Ga N Ga N Ga N Ga N Ga N Ga N Ga N Ga N Ga N Ga N Ga N Ga N Ga N Ga N Ga N Ga N Ga N Ga N Ga N Ga N Ga N Ga N Ga N Ga N Ga N Ga N Ga N Ga N Ga N Ga N Ga N Ga N Ga N Ga N Ga N Ga N Ga N Ga N Ga N Ga N Ga N Ga N Ga N Ga N Ga N Ga N Ga N Ga N Ga N Ga N Ga N Ga N Ga N Ga N Ga N Ga N Ga N Ga N Ga N Ga N Ga N Ga N Ga N Ga N Ga N Ga N Ga N Ga N Ga N Ga N Ga N Ga N", "substrate_atoms": 100, "positions_from_the_learned_potential_A": [[0.85, 4.25, 6.71], [4.31, 0.21, 6.9], [3.82, 2.33, 6.77], [6.64, 5.92, 6.93], [1.54, 2.22, 7.08], [4.6, 6.52, 7.11], [2.44, 6.97, 6.97], [-0.66, 1.95, 7.28], [-1.24, 4.16, 7.25], [2.26, 0.02, 7.32], [1.72, 5.34, 8.42], [5.24, 7.82, 8.66], [5.24, 0.81, 8.72], [4.03, 5.22, 8.7], [4.4, 2.99, 8.81], [-1.71, 7.25, 8.73], [6.59, 3.38, 8.96], [2.08, 3.1, 9.0], [-0.47, 5.39, 8.96], [7.47, 1.25, 9.06], [-0.73, 8.53, 10.37], [4.37, 6.62, 10.49], [2.05, 6.43, 10.45], [-0.46, 2.31, 10.64], [-1.51, 4.32, 10.71], [1.52, 8.63, 10.72], [6.58, 6.33, 10.77], [4.05, 2.21, 10.94], [1.73, 2.02, 10.94], [6.84, 0.07, 11.03], [-1.33, 7.41, 12.34], [6.58, 3.23, 12.41], [4.05, 5.57, 12.42], [-0.47, 5.25, 12.5], [1.72, 5.67, 12.58], [7.82, 1.36, 12.58], [2.05, 3.46, 12.65], [0.85, 7.83, 12.73], [0.85, 0.8, 12.74], [4.38, 3.38, 12.82], [3.9, 8.62, 14.13], [7.43, 4.45, 14.2], [-2.32, 6.71, 14.21], [3.78, 1.84, 14.36], [4.58, 6.47, 14.44], [1.53, 2.16, 14.44], [-0.73, 2.48, 14.53], [2.32, 6.24, 14.68], [1.72, 8.49, 14.69], [5.25, 4.32, 14.76], [7.82, 0.94, 16.07], [2.2, 3.51, 16.15], [-0.85, 5.11, 16.16], [1.0, 0.86, 16.24], [-1.72, 7.27, 16.31], [4.38, 2.96, 16.31], [0.47, 7.7, 16.39], [5.11, 7.37, 16.47], [5.63, 1.09, 16.48], [1.33, 5.53, 16.55], [5.38, 4.23, 17.86], [1.33, 2.3, 17.94], [8.16, 2.11, 17.95], [2.58, 6.61, 18.09], [4.58, 0.0, 18.18], [-1.53, 4.32, 18.18], [3.53, 2.02, 18.27], [-2.05, 6.52, 18.41], [4.77, 6.33, 18.42], [0.73, 4.4, 18.5], [4.77, 3.12, 19.82], [0.47, 7.53, 19.9], [0.96, 1.25, 19.94], [5.65, 0.93, 19.95], [7.81, 1.39, 20.09], [1.73, 5.62, 20.07], [5.14, 7.81, 20.12], [7.0, 3.53, 20.3], [3.9, 5.15, 20.11], [-1.72, 7.68, 20.28], [0.89, 4.26, 21.64], [4.4, 0.06, 21.63], [3.7, 2.21, 21.55], [6.82, 6.16, 21.88], [1.51, 2.13, 21.94], [4.55, 6.52, 21.88], [2.34, 6.78, 22.01], [8.43, 1.94, 22.38], [-1.27, 4.21, 22.31], [-0.87, 8.58, 22.34], [2.06, 5.27, 23.63], [5.05, 7.44, 24.01], [5.67, 0.87, 23.38], [4.0, 4.76, 22.83], [4.33, 2.84, 23.55], [-1.87, 7.22, 23.75], [6.45, 3.5, 24.14], [2.07, 2.92, 24.01], [-0.15, 5.6, 23.83], [7.76, 1.5, 24.38], [7.65, 2.93, 43.44], [7.26, 1.17, 43.69], [0.21, 5.15, 42.04], [-0.34, 3.34, 41.99], [7.84, 2.99, 40.35], [6.26, 4.05, 40.37], [0.22, 5.15, 38.74], [-0.34, 3.34, 38.74], [7.84, 2.99, 37.11], [6.27, 4.05, 37.11], [1.23, 2.27, 35.48], [-0.34, 3.34, 35.48], [7.84, 2.99, 33.85], [7.29, 1.18, 33.85], [0.22, 5.15, 32.22], [-0.34, 3.34, 32.22], [7.84, 2.97, 30.6], [6.28, 4.06, 30.62], [0.2, 5.12, 28.95], [-0.34, 3.31, 28.99], [7.88, 2.93, 27.36], [6.35, 4.06, 27.43], [-0.18, 5.09, 25.71], [-0.37, 3.23, 25.69], [3.58, 1.49, 43.44], [0.14, 8.36, 43.69], [5.29, 3.71, 42.04], [4.75, 1.9, 41.99], [3.77, 1.55, 40.35], [2.19, 2.61, 40.37], [5.3, 3.71, 38.74], [4.74, 1.9, 38.74], [3.78, 1.56, 37.11], [2.2, 2.62, 37.11], [6.32, 0.84, 35.48], [4.74, 1.9, 35.48], [3.78, 1.56, 33.85], [0.17, 8.37, 33.85], [5.3, 3.71, 32.22], [4.74, 1.9, 32.22], [3.79, 1.57, 30.61], [2.21, 2.61, 30.59], [5.3, 3.73, 29.01], [4.78, 1.92, 29.02], [3.82, 1.63, 27.42], [2.23, 2.64, 27.34], [5.46, 3.7, 25.82], [4.59, 1.92, 25.74], [8.67, 0.05, 43.44], [5.22, 6.92, 43.69], [1.23, 2.27, 42.04], [0.68, 0.46, 41.99], [8.85, 0.11, 40.35], [7.28, 1.18, 40.37], [1.23, 2.27, 38.74], [0.68, 0.46, 38.74], [8.86, 0.12, 37.11], [7.29, 1.18, 37.11], [-0.8, 8.03, 35.48], [0.68, 0.46, 35.48], [8.86, 0.12, 33.85], [5.25, 6.93, 33.85], [1.23, 2.27, 32.22], [0.68, 0.46, 32.22], [8.85, 0.12, 30.58], [7.27, 1.16, 30.56], [1.24, 2.28, 28.95], [0.68, 0.45, 28.93], [8.79, 0.16, 27.29], [7.23, 1.16, 27.2], [1.34, 2.38, 25.66], [0.74, 0.55, 25.53], [1.55, 7.24, 43.44], [1.15, 5.48, 43.69], [6.31, 0.83, 42.04], [2.71, 7.65, 41.99], [1.73, 7.31, 40.35], [0.16, 8.37, 40.37], [6.32, 0.84, 38.74], [2.71, 7.65, 38.74], [1.74, 7.31, 37.11], [0.17, 8.37, 37.11], [4.28, 6.59, 35.48], [2.71, 7.65, 35.48], [1.74, 7.31, 33.85], [1.18, 5.49, 33.85], [6.32, 0.84, 32.22], [2.71, 7.65, 32.22], [1.75, 7.3, 30.59], [0.2, 8.38, 30.64], [6.33, 0.82, 28.87], [2.68, 7.64, 28.94], [1.73, 7.18, 27.32], [0.28, 8.42, 27.52], [5.2, 0.33, 25.09], [2.41, 7.24, 25.51], [6.64, 5.8, 43.44], [6.24, 4.04, 43.69], [-0.81, 8.03, 42.04], [-1.35, 6.21, 41.99], [6.82, 5.87, 40.35], [5.24, 6.93, 40.37], [-0.8, 8.03, 38.74], [-1.36, 6.21, 38.74], [6.83, 5.87, 37.11], [5.25, 6.93, 37.11], [0.22, 5.15, 35.48], [-1.36, 6.21, 35.48], [6.83, 5.87, 33.85], [6.27, 4.05, 33.85], [-0.8, 8.03, 32.22], [-1.36, 6.21, 32.22], [6.81, 5.87, 30.62], [5.24, 6.93, 30.58], [-0.8, 8.03, 29.09], [-1.36, 6.22, 29.02], [6.72, 5.91, 27.46], [5.17, 6.98, 27.29], [-0.99, 8.12, 26.27], [-1.5, 6.39, 25.9], [2.57, 4.37, 43.44], [2.17, 2.61, 43.69], [4.28, 6.59, 42.04], [3.73, 4.78, 41.99], [2.75, 4.43, 40.35], [1.18, 5.49, 40.37], [4.28, 6.59, 38.74], [3.73, 4.77, 38.74], [2.76, 4.43, 37.11], [1.18, 5.49, 37.11], [5.3, 3.71, 35.48], [3.73, 4.77, 35.48], [2.76, 4.43, 33.85], [2.2, 2.62, 33.85], [4.28, 6.59, 32.22], [3.73, 4.77, 32.22], [2.75, 4.43, 30.58], [1.18, 5.49, 30.58], [4.25, 6.6, 28.95], [3.72, 4.78, 28.94], [2.8, 4.46, 27.23], [1.1, 5.4, 27.26], [4.27, 6.63, 25.57], [3.86, 4.76, 25.63]], "relaxed_positions_A": [[0.85, 4.25, 6.71], [4.31, 0.21, 6.9], [3.82, 2.33, 6.77], [6.64, 5.92, 6.93], [1.54, 2.22, 7.08], [4.6, 6.52, 7.11], [2.44, 6.97, 6.97], [-0.66, 1.95, 7.28], [-1.24, 4.16, 7.25], [2.26, 0.02, 7.32], [1.72, 5.34, 8.42], [5.24, 7.82, 8.66], [5.24, 0.81, 8.72], [4.03, 5.22, 8.7], [4.4, 2.99, 8.81], [-1.71, 7.25, 8.73], [6.59, 3.38, 8.96], [2.08, 3.1, 9.0], [-0.47, 5.39, 8.96], [7.47, 1.25, 9.06], [-0.73, 8.53, 10.37], [4.37, 6.62, 10.49], [2.05, 6.43, 10.45], [-0.46, 2.31, 10.64], [-1.51, 4.32, 10.71], [1.52, 8.63, 10.72], [6.58, 6.33, 10.77], [4.05, 2.21, 10.94], [1.73, 2.02, 10.94], [6.84, 0.07, 11.03], [-1.33, 7.41, 12.34], [6.58, 3.23, 12.41], [4.05, 5.57, 12.42], [-0.47, 5.25, 12.5], [1.72, 5.67, 12.58], [7.82, 1.36, 12.58], [2.05, 3.46, 12.65], [0.85, 7.83, 12.73], [0.85, 0.8, 12.74], [4.38, 3.38, 12.82], [3.9, 8.62, 14.13], [7.43, 4.45, 14.2], [-2.32, 6.71, 14.21], [3.78, 1.84, 14.36], [4.58, 6.47, 14.44], [1.53, 2.16, 14.44], [-0.73, 2.48, 14.53], [2.32, 6.24, 14.68], [1.72, 8.49, 14.69], [5.25, 4.32, 14.76], [7.82, 0.94, 16.07], [2.2, 3.51, 16.15], [-0.85, 5.11, 16.16], [1.0, 0.86, 16.24], [-1.72, 7.27, 16.31], [4.38, 2.96, 16.31], [0.47, 7.7, 16.39], [5.11, 7.37, 16.47], [5.63, 1.09, 16.48], [1.33, 5.53, 16.55], [5.38, 4.23, 17.86], [1.33, 2.3, 17.94], [8.16, 2.11, 17.95], [2.58, 6.61, 18.09], [4.58, 0.0, 18.18], [-1.53, 4.32, 18.18], [3.53, 2.02, 18.27], [-2.05, 6.52, 18.41], [4.77, 6.33, 18.42], [0.73, 4.4, 18.5], [4.77, 3.13, 19.81], [0.47, 7.53, 19.89], [0.97, 1.25, 19.92], [5.65, 0.93, 19.95], [7.81, 1.4, 20.09], [1.73, 5.63, 20.06], [5.14, 7.81, 20.1], [7.0, 3.54, 20.3], [3.89, 5.15, 20.1], [-1.72, 7.68, 20.28], [0.89, 4.26, 21.63], [4.39, 0.07, 21.62], [3.69, 2.22, 21.53], [6.82, 6.17, 21.87], [1.51, 2.14, 21.92], [4.54, 6.54, 21.87], [2.33, 6.78, 22.0], [8.43, 1.93, 22.36], [-1.27, 4.21, 22.31], [-0.87, 8.59, 22.33], [2.05, 5.27, 23.61], [5.03, 7.45, 23.99], [5.68, 0.87, 23.34], [4.0, 4.76, 22.8], [4.32, 2.85, 23.54], [-1.89, 7.23, 23.74], [6.46, 3.5, 24.1], [2.07, 2.92, 23.99], [-0.16, 5.6, 23.8], [7.76, 1.49, 24.35], [7.65, 2.92, 43.43], [7.26, 1.16, 43.68], [0.21, 5.14, 42.03], [-0.34, 3.33, 41.98], [7.84, 2.98, 40.34], [6.26, 4.04, 40.36], [0.22, 5.14, 38.73], [-0.34, 3.32, 38.73], [7.84, 2.98, 37.1], [6.27, 4.04, 37.1], [1.23, 2.26, 35.47], [-0.34, 3.32, 35.47], [7.84, 2.98, 33.84], [7.29, 1.17, 33.84], [0.22, 5.14, 32.21], [-0.34, 3.32, 32.21], [7.84, 2.96, 30.58], [6.28, 4.05, 30.6], [0.2, 5.11, 28.92], [-0.34, 3.3, 28.97], [7.88, 2.92, 27.33], [6.35, 4.06, 27.4], [-0.19, 5.09, 25.69], [-0.37, 3.23, 25.65], [3.59, 1.48, 43.43], [0.14, 8.35, 43.68], [5.29, 3.7, 42.03], [4.75, 1.89, 41.98], [3.77, 1.54, 40.34], [2.19, 2.6, 40.36], [5.3, 3.7, 38.73], [4.75, 1.89, 38.73], [3.78, 1.54, 37.1], [2.2, 2.61, 37.1], [6.32, 0.83, 35.47], [4.75, 1.89, 35.47], [3.78, 1.54, 33.84], [0.17, 8.36, 33.84], [5.3, 3.7, 32.21], [4.75, 1.89, 32.21], [3.79, 1.56, 30.59], [2.21, 2.6, 30.57], [5.3, 3.72, 28.99], [4.79, 1.91, 29.0], [3.82, 1.62, 27.39], [2.23, 2.63, 27.32], [5.47, 3.71, 25.8], [4.61, 1.92, 25.72], [8.67, 0.04, 43.43], [5.22, 6.91, 43.68], [1.23, 2.26, 42.03], [0.68, 0.45, 41.98], [8.85, 0.1, 40.34], [7.28, 1.16, 40.36], [1.23, 2.26, 38.73], [0.68, 0.45, 38.73], [8.86, 0.11, 37.1], [7.29, 1.17, 37.1], [-0.8, 8.02, 35.47], [0.68, 0.45, 35.47], [8.86, 0.11, 33.84], [5.25, 6.92, 33.84], [1.23, 2.26, 32.21], [0.68, 0.45, 32.21], [8.85, 0.11, 30.56], [7.27, 1.15, 30.55], [1.25, 2.27, 28.93], [0.68, 0.44, 28.9], [8.78, 0.15, 27.26], [7.23, 1.16, 27.17], [1.33, 2.38, 25.64], [0.73, 0.54, 25.51], [1.55, 7.23, 43.43], [1.16, 5.47, 43.68], [6.31, 0.82, 42.03], [2.72, 7.64, 41.98], [1.73, 7.3, 40.34], [0.16, 8.36, 40.36], [6.32, 0.83, 38.73], [2.71, 7.64, 38.73], [1.74, 7.3, 37.1], [0.17, 8.36, 37.1], [4.28, 6.58, 35.47], [2.71, 7.64, 35.47], [1.74, 7.3, 33.84], [1.19, 5.48, 33.84], [6.32, 0.83, 32.21], [2.71, 7.64, 32.21], [1.75, 7.3, 30.57], [0.19, 8.38, 30.63], [6.34, 0.81, 28.85], [2.68, 7.63, 28.92], [1.73, 7.18, 27.29], [0.28, 8.41, 27.5], [5.2, 0.33, 25.06], [2.41, 7.23, 25.48], [6.64, 5.79, 43.43], [6.24, 4.03, 43.68], [-0.81, 8.01, 42.03], [-1.35, 6.2, 41.98], [6.82, 5.86, 40.34], [5.25, 6.92, 40.36], [-0.8, 8.02, 38.73], [-1.36, 6.2, 38.73], [6.83, 5.86, 37.1], [5.25, 6.92, 37.1], [0.22, 5.14, 35.47], [-1.36, 6.2, 35.47], [6.83, 5.86, 33.84], [6.27, 4.04, 33.84], [-0.8, 8.02, 32.21], [-1.36, 6.2, 32.21], [6.82, 5.86, 30.61], [5.24, 6.92, 30.56], [-0.8, 8.02, 29.07], [-1.36, 6.21, 29.0], [6.72, 5.91, 27.45], [5.15, 6.97, 27.27], [-0.99, 8.11, 26.25], [-1.52, 6.39, 25.88], [2.57, 4.35, 43.43], [2.17, 2.6, 43.68], [4.28, 6.58, 42.03], [3.73, 4.76, 41.98], [2.75, 4.42, 40.34], [1.18, 5.48, 40.36], [4.28, 6.58, 38.73], [3.73, 4.76, 38.73], [2.76, 4.42, 37.1], [1.19, 5.48, 37.1], [5.3, 3.7, 35.47], [3.73, 4.76, 35.47], [2.76, 4.42, 33.84], [2.2, 2.61, 33.84], [4.28, 6.58, 32.21], [3.73, 4.76, 32.21], [2.76, 4.42, 30.56], [1.18, 5.48, 30.56], [4.25, 6.59, 28.93], [3.72, 4.77, 28.92], [2.8, 4.45, 27.2], [1.1, 5.39, 27.23], [4.26, 6.62, 25.54], [3.86, 4.75, 25.59]], "largest_force_eV_per_A": 0.058}, "notes_on_the_results": {"warnings": ["The joined cell has rearranged, moving an atom of Ga in GaN by 1.4 Å, and another search could end elsewhere."]}, "run_times": ["structure search with the learned potential PET-MAD and D3 (244 atoms): 1,050 s on 16 vCPUs (AMD EPYC).", "r²SCAN+rVV10 potentials and edges of a bulk crystal in our DFT code, 2 runs (2 to 40 atoms): 6 to 9 s each on 16 vCPUs (AMD EPYC).", "HSE06 band edges of a bulk crystal in our DFT code (40 atoms): 116 s on 60 vCPUs (AMD EPYC).", "HSE06 band edges of a bulk crystal in our DFT code (2 atoms): 4 s on 16 vCPUs (AMD EPYC).", "r²SCAN+rVV10 relaxation of a slab in our DFT code, 5 runs (100 to 244 atoms): 51 to 519 s each on 16 vCPUs (AMD EPYC, Intel Xeon).", "r²SCAN+rVV10 single point of a slab in our DFT code, 2 runs (244 atoms): 231 to 386 s each on 60 vCPUs (AMD EPYC).", "r²SCAN+rVV10 single point of a slab in our DFT code, 3 runs (100 to 144 atoms): 78 to 421 s each on 16 vCPUs (AMD EPYC, Intel Xeon)."]}